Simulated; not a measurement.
{"reaction": "IrCp + SiH2Cl2 → IrH(SiHCl2)Cp", "what": "Oxidative addition in the gas: the metal inserts into the Si–H bond of SiH2Cl2.", "abbreviations": {"Cp": "cyclopentadienyl, C5H5"}, "about": "One reaction of two uncharged molecules in the gas. The first is a precursor for atomic layer or chemical vapour deposition, a fragment of one or the product of its earlier exchanges, and the other a co-reactant, etchant, by-product or radical that it may meet. Such reactions run where doses overlap, and are only analogues of those on a surface. The reaction was listed by rule, so the same pair may react faster in another way, and its molecules may never have been made. Each is taken as a monomer, though some, such as BH3 and many of Al's, dimerise. Formulas show which atoms are joined, and no multiple bonds.", "method": {"program": "PySCF 2.15.1, in Gaussian basis sets with density fitting. Elements beyond Kr have scalar-relativistic core potentials, and lighter ones no relativity.", "search": "The learned potential OrbMol-v2 searched each molecule's shapes, conformers and spins. It sought the path from random guesses with the bonds half made, and by drawing the free molecules together, and followed each saddle down on both sides. Isomers of one complex are taken to interconvert freely.", "structures": "The lowest few forms of each molecule and the lowest path's saddles were relaxed in ωB97X-D3(BJ), in def2-TZVP with def2-SVP on C and H. So were that path's intermediates, and the reactants' complex and the deepest one where the potential binds them by over 34 kJ/mol, in one whole spin. That functional also gave the harmonic vibrations (by finite differences), the dipoles, the Mayer bond orders and the Hirshfeld charges, whose free atoms are spherical, spin-restricted Hartree–Fock ones.", "energies": "Single points on those structures in def2-TZVPD, with no counterpoise correction. ωB97M-V is the main method, and each molecule has the spin that is lowest in it. Open shells are unrestricted, and so is a singlet saddle, pair's complex or molecule with a partly filled d shell, where ωB97X-D3(BJ) finds that lower. Those states were tested for stability only in that functional, from which the others start. The d⁰ molecules of Cr, Ru and Os were tested too, unless a doubt says otherwise, but are taken as open shells only where all four functionals prefer that by 8 kJ/mol or more, since exact exchange favours it. Other singlet molecules are restricted and untested. r²SCAN has no exact exchange, and usually puts barriers too low. Spin–orbit coupling is left out, but for the levels of free O, OH and halogen atoms, which are from separate first-order PBE0 runs in our DFT code.", "CCSD(T)": "On restricted Hartree–Fock orbitals with a frozen core, in def2-TZVPP, plus MP2's change on going to def2-QZVPP. It isn't extrapolated to a complete basis. Transition metals' outer s and p shells, and the d shells of Ga to Br and In to I, are correlated in these valence bases with no counterpoise correction, which overbinds their saddles and complexes (by up to 26 kJ/mol, or 39%, in a few tests in MP2).", "thermal_terms": "Ideal gases at 1 bar, of rigid rotors with unscaled harmonic vibrations, each in one conformer. The entropy of modes under about 100 cm⁻¹ is damped by Grimme's formula. All the methods share these terms.", "rates": "Transition-state theory from the free reactants over each saddle, with Eckart's tunnelling. That is in series with their meeting, as hard spheres 5 Å across, and with the products' parting, by detailed balance with such a meeting (or for a single product, with its falling apart at kT/h). They're forward rates, in the limit of high pressure, with any complex in a steady state. An error of 10 kJ/mol changes one eightfold at 300 °C. The shared entropies' error can be tenfold too, and isn't in the spread."}, "known_errors": ["Against measurements on small molecules, ωB97M-V missed three of our five marks. Its reaction enthalpies are off by 7 kJ/mol on average (8%) in 27 cases with no transition metal, which passed, and by 20 (24%) in 14 with one, which missed. Its 16 rates of abstraction are off threefold on average, which passed. Its 12 other rates are off twentyfold, and their changes between like cases by 106%, which missed. The worst are its only two of transition metals: Ti(NMe2)4 with NH3 is ten million times too slow, for no known reason, and Fe(CO)4 with H2, which changes spin, 20,000 times too fast. Its 20 activation energies are off by 7 kJ/mol (42%), which missed. In that order CCSD(T), which lacks that Ti case, is off by 6%, 16%, elevenfold, eightfold and 21%. Four more cases have no calculated rate. Nearly all the rates are of silanes and germanes, and none is of Mo, W, Ru, Rh or Ir, nor of an exchange between centres, a silylation, an addition to an oxo or a transfer of O.", "In 47 random cases with a rate, most of them small, a separate search from other random starts gave one over ten times higher in 1 (2%), by 300,000 times, and over ten times lower in 2.", "DFT refines only the potential's lowest saddle for a stage, unless that fails. "], "molecules": {"IrCp": {"spin": "triplet", "other_spins_over_it_kJ_mol": {"singlet, as one determinant that mixes spins (⟨S²⟩ is 1.03 in ωB97M-V), so the pure spin's gap can be twice this": {"ωB97M-V": 25.5, "PW6B95-D3(BJ)": 26.3, "PBE0-D3(BJ)": 30.0, "r²SCAN-D4": 35.9}}, "charges_e": ["Ir +0.05"], "dipole_D": 0.71, "symmetry_number": 1}, "SiH2Cl2": {"spin": "singlet", "reacting_bonds": ["Si–H 1.47 Å, order 0.94"], "charges_e": ["Si +0.35"], "dipole_D": 1.23, "symmetry_number": 2}, "IrH(SiHCl2)Cp": {"spin": "singlet", "reacting_bonds": ["Ir–Si 2.23 Å, order 1.09", "Ir–H 1.60 Å, order 0.83"], "charges_e": ["Ir -0.01"], "dipole_D": 2.97, "symmetry_number": 1}}, "the_parted_bond_in_the_product": "Si–H 2.44 Å, order 0.11", "reaction_enthalpy_at_298_K_kJ_mol": {"ωB97M-V": -354.9, "PW6B95-D3(BJ)": -356.1, "PBE0-D3(BJ)": -362.0, "r²SCAN-D4": -362.3, "CCSD(T)": -371.6, "range": "16.7 kJ/mol, 5% of their mean size", "signs": "agree"}, "of_which_zero_point_kJ_mol": 8.5, "reaction_entropy_at_298_K_J_mol_K": -194.0, "ωB97M-V_reaction_free_energy_at_1_bar_kJ_mol": {"100 °C": -282.0, "200 °C": -262.1, "300 °C": -242.4, "400 °C": -222.7}, "paths": [{"whole_spin": "singlet", "tries": 72, "path": "The lowest found. A lower one may exist.", "stages": [{"no_barrier": "On the potential the free reactants can fall together into the product with no barrier. ωB97X-D3(BJ) single points at 20 places on that approach, from +45 to -396 kJ/mol over those molecules in their lowest spins, show none over 4 kJ/mol, though one between two of them wouldn't show, and that functional and basis tend to bind more than ωB97M-V does."}]}, {"whole_spin": "triplet", "tries": 80, "path": "The lowest found. A lower one may exist.", "stages": [{"no_saddle_in_DFT": "On the potential the free reactants can fall together into the product with no barrier. ωB97X-D3(BJ) single points at 21 places on that approach, from -6 to -268 kJ/mol over those molecules in their lowest spins, rise by 6 kJ/mol, so there may be a barrier of up to about that, but a search from their top found no saddle of this reaction."}], "lowest_complexes_found": [{"what": "the reactants' complex", "enthalpy_over_the_free_reactants_at_298_K_kJ_mol": {"ωB97M-V": -105.1, "PW6B95-D3(BJ)": -115.4, "PBE0-D3(BJ)": -120.5, "r²SCAN-D4": -123.3, "range": "18.2 kJ/mol, 16% of their mean size", "signs": "agree"}, "entropy_at_298_K_J_mol_K": -163.8, "parting": ["Si–H 1.48 Å, order 0.91"], "forming": ["Ir–Si 2.55 Å, order 0.56", "Ir–H 2.93 Å, order 0.03"], "other_bonds_between_the_two": ["Ir–Cl 2.39 Å, order 0.47"], "charge_on_the_first_reactants_atoms_e": 0.05, "spin_on_them": 1.55}]}], "rates": {"whole_spin": "singlet", "no_saddle": "The methods enter only by the reaction's free energy, so their agreement says nothing of the rate's error.", "°C": [100, 200, 300, 400], "log10_rate_constant_cm3_per_molecule_and_s": {"hard spheres": [-9.6, -9.5, -9.5, -9.5]}, "ωB97M-V_log10_chance_per_collision": [0.0, 0.0, 0.0, 0.0], "ωB97M-V_limited_at_300_°C_by": "the reactants' meeting, so this is only a ceiling, and the need to line up can make the real rate far lower"}, "doubts": ["A single product has to lose its energy in collisions, so at a reactor's low pressure the rate can be far lower, or the product may fall apart in another way.", "An open 5d shell has strong spin–orbit coupling, which is left out, and can move these energies by tens of kJ/mol.", "Some of these results are doubtful; see the notes after them."], "notes_on_the_results": {"doubts": ["A stage of the triplet path has no saddle in DFT, and its rate takes that stage to be no bottleneck.", "The rate is the singlet path's, which the reactants in their lowest spins can reach only by a change of spin. That crossing wasn't calculated, and can make it far slower.", "In the product an atom bridges the metal and a Si (Si–Cl 2.19 Å, order 0.82), which its formula doesn't show."]}, "run_times": ["search over shapes, conformers and spins, with the learned potential OrbMol-v2, 3 runs (5 to 16 atoms): 13 to 103 s each on 4 vCPUs (AMD EPYC, Intel Xeon).", "ωB97X-D3(BJ) relaxations and vibrations, and single points in four functionals, in PySCF, 2 runs (11 to 16 atoms): 1,081 to 2,697 s each on 8 vCPUs (AMD EPYC).", "ωB97X-D3(BJ) relaxations and vibrations, and single points in four functionals, in PySCF (5 atoms): 66 s on 4 vCPUs (AMD EPYC).", "search for a reaction's path, with the learned potential OrbMol-v2, 2 runs (16 atoms): 339 to 506 s each on 16 vCPUs (AMD EPYC).", "ωB97X-D3(BJ) single points along a path, in PySCF (16 atoms): 1,980 s on 8 vCPUs (Intel Xeon).", "ωB97X-D3(BJ) single points along a path, and a saddle search from its top, in PySCF (16 atoms): 5,102 s on 8 vCPUs (AMD EPYC).", "ωB97X-D3(BJ) relaxation of a complex, its vibrations, and single points in four functionals, in PySCF (16 atoms): 1,905 s on 8 vCPUs (AMD EPYC).", "CCSD(T) in a triple-zeta basis, and MP2 in that and a quadruple-zeta one, in PySCF (11 atoms): 4,381 s on 16 vCPUs (AMD EPYC).", "CCSD(T) in a triple-zeta basis, and MP2 in that and a quadruple-zeta one, in PySCF (5 atoms): 63 s on 4 vCPUs (AMD EPYC).", "CCSD(T) in a triple-zeta basis, and MP2 in that and a quadruple-zeta one, in PySCF (16 atoms): 7,631 s on 32 vCPUs (AMD EPYC)."]}